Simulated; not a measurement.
{"material": "Pm-3m LaCd(110) on Cmce P(010)", "family": "metals on semiconductors and insulators", "design": {"substrate": "P", "film": "LaCd", "fit": 1}, "method": "One abrupt interface between two stoichiometric slabs in vacuum, at 0 K, with the film strained to the substrate. Indices are on the axes of each space group's standard setting. Each crystal was relaxed beforehand in r²SCAN+rVV10 in VASP. The learned potential PET-MAD ranked its faces and endings, and with D3 chose the arrangement, and but for magnetic metals and some other magnets set the film's thinning and inner displacements and each slab's far face, which DFT holds as they are. r²SCAN+rVV10 in our DFT code (PAW, 480 eV, dipole correction) relaxed up to 6 Å on each side of the interface, and the same atoms of each slab alone, for up to three pairs of endings. The values are those of the pair with the highest work of separation less the cost of its two cuts, which is the potential's less what the bare slabs gain in DFT. Band edges are those of the unstrained bulk crystals in HSE06, plus any spin–orbit shift from r²SCAN in VASP, lined up by the atoms' potentials in each slab's middle, and followed to the interface along any field there.", "check_against_measurements": {"summary": "The barriers were compared with published measurements on 249 pairs, whatever face was measured and with a pair's two barriers related by its measured gap, and were 0.45 eV off for electrons and 0.53 for holes (root mean square), with the largest misses on wide gaps. Their differences between two substrates under one metal beat predicting none, though for electrons only narrowly without the gaps of over 5 eV, but those between two metals on one substrate didn't: they were 0.44 eV off against 0.38, though 70% of those measured at 0.2 eV or more had the right sign. The works were compared with those of 62 pairs, mostly from liquid drops on ceramics or glass and then raised by 28% (the median by which the solid metals' calculated surface energies exceed their liquids' measured surface tensions), and were 0.76 J/m² too high on average, most of all on nitrides, SiC and diamond, and their differences were worse than predicting none (1.04 against 0.54 J/m²). The dipole is unchecked. Where two metals' barriers were calculated to differ by 0.65 eV or more, the measured difference was typically a third of that, so a ranking of metals is the calculation's, and may not hold in real contacts. The 25 electron barriers that were calculated at 0.6 eV or less, with 1.5 eV or more for holes, were 0.5 eV too low on average. About a fifth of the library was added after this comparison: most of its magnets, ordered alloys and semimetals, every crystal of over 24 atoms, and those with Pr, Nd or a noble gas. Eleven electron barriers with those metals, seven of them Cr's, were then 0.77 eV off, or 0.43 without Cr on BN, which was 2.2 eV too low. Three more were stopped unfinished.", "properties": {"electron barrier": {"bar": "missed, with an error in a change of substrate of 0.63 eV, against a bar of 0.40 and 1.31 for predicting no change", "least_change_taken_as_resolved": "0.65 eV"}, "hole barrier": {"bar": "missed, with an error in a change of substrate of 0.80 eV, against a bar of 0.40 and 1.71 for predicting no change", "least_change_taken_as_resolved": "0.8 eV"}}, "failed": {"a barrier's change between two metals on one substrate": "an error of 0.44 eV, against a bar of 0.40 and 0.38 for predicting no change", "work of separation": "an error in a change of 1.04 J/m², against a bar of 0.45 and 0.54 for predicting no change"}}, "known_limit": "Against measurements of liquid metals on crystals with a gap, this method's works of separation did worse than predicting no change. They are those of ideal, clean faces, and can be many times the measured ones, above all on diamond, SiC and nitrides. Our DFT code often warns that a k-mesh, which is shifted off Γ, lacks the crystal's symmetry. For 107 bulk crystals with that warning, the HSE06 gaps were within 0.1 eV of VASP's. Its effect on the slabs is untested.", "warnings": ["Nothing tests how far the two crystals would react in time, or whether this interface could be grown. Other faces, endings or oxygen contents can give very different values."], "caution": "Some of these results are doubtful; see the notes after them.", "substrate": {"formula": "P", "space_group": "Cmce", "lattice_lengths_A": [3.287, 10.659, 4.484], "face": "(010)", "cells_in_the_ending": 1, "outer_planes_before_relaxing": "P₂, P₂ at 2.1 Å", "hse06_gap_eV": 0.39, "r2scan_rvv10_gap_without_spin_orbit_coupling_eV": 0.01, "spin_orbit_coupling_included": false, "bare_ionisation_energy_eV": 4.66, "bare_electron_affinity_eV": 4.27}, "film": {"formula": "LaCd", "space_group": "Pm-3m", "lattice_lengths_A": [3.905, 3.905, 3.905], "face": "(110)", "cells_in_the_ending": 1, "outer_planes_before_relaxing": "LaCd, LaCd at 2.8 Å", "on_the_relaxed_bare_face": "each element's outermost atom lies at a depth of 0.0 Å for Cd and 0.0 Å for La", "note": "The lattice lengths are the unstrained crystal's, and the bare levels the strained film's.", "bare_work_function_eV": 3.33}, "fit": "2 cells of LaCd(110) on 3 of P(010), with [1-10] along [10-1], in 44.2 Å² and 80 atoms; the film is strained by +3.1% and −0.6% in the plane and −1.3% along its normal", "values": {"electron_barrier_eV": 0.26, "hole_barrier_eV": 0.13, "work_of_separation_J_per_m2": 1.3, "shortest_distance_across_A": 2.87, "interface_dipole_eV": -1.2}, "standard_errors": {"electron_barrier_eV": 0.2, "hole_barrier_eV": 0.2, "interface_dipole_eV": 0.2}, "definitions": {"electron_barrier_eV": "The substrate's conduction edge less the Fermi level.", "hole_barrier_eV": "The Fermi level less the substrate's valence edge.", "work_of_separation_J_per_m2": "The energy to part the interface into two relaxed slabs, with the film still strained.", "shortest_distance_across_A": "The shortest distance between an atom of the substrate and one of the film.", "interface_dipole_eV": "How far joining raises the film's levels against the substrate's, from where a common vacuum level puts them.", "standard_errors": "Rough allowances for tied endings, a field in a slab, charge in r²SCAN's bands or a semimetal's gap on the k-mesh. They aren't statistical, and leave out the method's own error."}, "search": ["the learned potential PET-MAD, with D3's dispersion, relaxed 32 placings, and has a work of separation of 1.47 J/m² for this one", "P ends, before relaxing and in one cell of its face, in P₂, P₂ at 2.1 Å", "LaCd ends, before relaxing and in one cell of its face, in LaCd, LaCd at 2.8 Å"], "other_endings": [], "bonding": "shortest distance across 2.87 Å (Cd–P, the film's atom first); contacts within 1.17 times their covalent radii and 0.7 Å of both atoms' shortest: Cd–P 2.3 per nm² at 2.87 Å, La–P 13.6 per nm² at 2.88–3.39 Å", "structure": {"cell_A": [[3.287, 4.484, 0.0], [-6.574, 4.484, 0.0], [0.0, 0.0, 50.4]], "symbols": "P P P P P P P P P P P P P P P P P P P P P P P P P P P P P P P P P P P P P P P P P P P P P P P P P P P P P P P P P P P P La Cd La Cd La Cd La Cd La Cd La Cd La Cd La Cd La Cd La Cd", "substrate_atoms": 60, "positions_from_the_learned_potential_A": [[-1.65, 6.38, 6.76], [-3.3, 4.92, 6.75], [-1.65, 7.16, 8.85], [-3.3, 8.62, 8.84], [-3.29, 6.34, 12.06], [-1.64, 4.87, 12.06], [-3.29, 7.11, 14.17], [-4.93, 4.1, 14.17], [-1.64, 6.34, 17.39], [-3.29, 4.87, 17.39], [-1.64, 7.11, 19.5], [-3.29, 8.58, 19.5], [-3.29, 6.34, 22.72], [-1.64, 4.87, 22.72], [-3.29, 7.11, 24.83], [-4.93, 4.1, 24.83], [-1.64, 6.34, 28.01], [-3.28, 4.9, 27.99], [-1.66, 7.08, 30.22], [-3.23, 8.65, 30.22], [-4.94, 6.38, 6.76], [-0.01, 0.44, 6.75], [1.64, 2.67, 8.85], [-0.01, 4.14, 8.84], [-0.0, 1.85, 12.06], [-4.93, 4.87, 12.06], [0.0, 2.63, 14.17], [1.64, 4.1, 14.17], [-4.93, 6.34, 17.39], [-0.0, 0.39, 17.39], [1.64, 2.63, 19.5], [0.0, 4.1, 19.5], [-0.0, 1.85, 22.72], [-4.93, 4.87, 22.72], [0.0, 2.63, 24.83], [1.64, 4.1, 24.83], [-4.89, 6.37, 28.0], [0.06, 0.41, 28.03], [1.67, 2.68, 30.18], [-0.02, 4.09, 30.17], [-1.65, 1.89, 6.76], [-0.01, 4.92, 6.75], [-1.65, 2.67, 8.85], [-3.3, 4.14, 8.84], [-0.0, 6.34, 12.06], [1.64, 4.87, 12.06], [-3.29, 2.63, 14.17], [-1.64, 4.1, 14.17], [-1.64, 1.85, 17.39], [-0.0, 4.87, 17.39], [-1.64, 2.63, 19.5], [-3.29, 4.1, 19.5], [-0.0, 6.34, 22.72], [1.64, 4.87, 22.72], [-3.29, 2.63, 24.83], [-1.64, 4.1, 24.83], [-1.64, 1.8, 27.94], [-0.02, 4.87, 28.0], [-1.64, 2.58, 30.05], [-3.29, 4.05, 30.16], [-4.63, 5.43, 43.65], [1.95, 4.3, 43.52], [-2.98, 7.66, 40.88], [0.3, 2.07, 41.04], [-4.63, 5.42, 38.22], [1.95, 4.3, 38.22], [-3.01, 7.6, 35.56], [0.38, 1.96, 35.43], [-4.71, 5.37, 32.52], [1.93, 4.29, 33.05], [-1.34, 3.18, 43.65], [-1.34, 6.55, 43.52], [0.31, 5.42, 40.88], [-2.98, 4.31, 41.04], [-1.34, 3.18, 38.22], [-1.34, 6.55, 38.22], [0.28, 5.4, 35.59], [-3.14, 4.3, 35.44], [-1.33, 3.23, 32.91], [-1.32, 6.53, 33.01]], "relaxed_positions_A": [[-1.65, 6.38, 6.76], [-3.3, 4.92, 6.75], [-1.65, 7.16, 8.85], [-3.3, 8.62, 8.84], [-3.29, 6.34, 12.06], [-1.64, 4.87, 12.06], [-3.29, 7.11, 14.17], [-4.93, 4.1, 14.17], [-1.64, 6.34, 17.39], [-3.29, 4.87, 17.39], [-1.64, 7.11, 19.5], [-3.29, 8.58, 19.5], [-3.29, 6.34, 22.72], [-1.64, 4.87, 22.72], [-3.29, 7.11, 24.83], [-4.93, 4.1, 24.83], [-1.62, 6.33, 27.98], [-3.27, 4.89, 28.02], [-1.63, 7.02, 30.2], [-3.18, 8.62, 30.25], [-4.94, 6.38, 6.76], [-0.01, 0.44, 6.75], [1.64, 2.67, 8.85], [-0.01, 4.14, 8.84], [0.0, 1.85, 12.06], [-4.93, 4.87, 12.06], [0.0, 2.63, 14.17], [1.64, 4.1, 14.17], [-4.93, 6.34, 17.39], [0.0, 0.39, 17.39], [1.64, 2.63, 19.5], [0.0, 4.1, 19.5], [0.0, 1.85, 22.72], [-4.93, 4.87, 22.72], [0.0, 2.63, 24.83], [1.64, 4.1, 24.83], [-4.88, 6.37, 28.02], [0.09, 0.37, 28.08], [1.68, 2.64, 30.22], [0.01, 4.06, 30.17], [-1.65, 1.89, 6.76], [-0.01, 4.92, 6.75], [-1.65, 2.67, 8.85], [-3.3, 4.14, 8.84], [0.0, 6.34, 12.06], [1.64, 4.87, 12.06], [-3.29, 2.63, 14.17], [-1.64, 4.1, 14.17], [-1.64, 1.85, 17.39], [0.0, 4.87, 17.39], [-1.64, 2.63, 19.5], [-3.29, 4.1, 19.5], [0.0, 6.34, 22.72], [1.64, 4.87, 22.72], [-3.29, 2.63, 24.83], [-1.64, 4.1, 24.83], [-1.62, 1.79, 27.99], [-0.01, 4.83, 28.0], [-1.63, 2.55, 30.09], [-3.3, 4.06, 30.21], [-4.68, 5.4, 43.78], [1.9, 4.28, 43.65], [-3.04, 7.64, 41.01], [0.25, 2.04, 41.17], [-4.68, 5.4, 38.35], [1.89, 4.28, 38.35], [-3.02, 7.66, 35.66], [0.34, 2.06, 35.55], [-4.76, 5.35, 32.53], [1.93, 4.2, 33.05], [-1.4, 3.16, 43.78], [-1.39, 6.52, 43.65], [0.25, 5.4, 41.01], [-3.04, 4.28, 41.17], [-1.4, 3.16, 38.35], [-1.4, 6.52, 38.35], [0.28, 5.45, 35.64], [-3.09, 4.33, 35.55], [-1.38, 3.22, 32.88], [-1.46, 6.56, 33.03]], "largest_force_eV_per_A": 0.029}, "notes_on_the_results": {"warnings": ["r²SCAN all but closes P's gap, so its edges are less sure.", "The Fermi level has reached r²SCAN's own valence band, whose carriers hold it back, so the barriers are less sure. The edges are read just behind the relaxed atoms."]}, "run_times": ["structure search with the learned potential PET-MAD and D3 (80 atoms): 135 s on 16 vCPUs (AMD EPYC).", "r²SCAN+rVV10 potentials and edges of a bulk crystal in our DFT code (4 atoms): 6 s on 16 vCPUs (AMD EPYC).", "HSE06 band edges of a bulk crystal in our DFT code (4 atoms): 7 s on 16 vCPUs (AMD EPYC).", "r²SCAN+rVV10 relaxation of a slab in our DFT code, 2 runs (60 to 80 atoms): 39 to 108 s each on 16 vCPUs (AMD EPYC).", "r²SCAN+rVV10 single point of a slab in our DFT code, 2 runs (60 to 80 atoms): 54 to 114 s each on 16 vCPUs (AMD EPYC, Intel Xeon).", "r²SCAN+rVV10 relaxation of a slab in our DFT code (20 atoms): 119 s on 16 vCPUs (Intel Xeon).", "r²SCAN+rVV10 single point of a slab in our DFT code (20 atoms): 75 s on 16 vCPUs (AMD EPYC)."]}